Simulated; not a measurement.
{"subject": "a clean grain boundary", "material": "TiN (rock salt)", "boundary": "Σ53 (6-41)[11-2] symmetric tilt boundary", "method": "Plane-wave PAW DFT in our DFT code, at 0 K, without vibrations or spin–orbit coupling. The cell is a periodic bicrystal of 164 atoms, with two equivalent boundaries about 12 Å apart. r²SCAN relaxed its atoms (to 0.01 eV/Å, from a shaken start in place of the program's test for saddles) and its third vector, with the other two held at r²SCAN's bulk lattice. The boundary's energy is the bicrystal's excess over the perfect crystal, on the same k-points in the plane. The work of separation is the energy to part one boundary into two faces in 2 times its repeat, so it has no plastic work and no larger reconstruction. The faces are as the cut leaves them, and may keep part of the boundary. They may also be rough, or rebuild within that repeat as they relax. r²SCAN relaxed the faces on a coarser mesh, and their energy is on one as fine as the bicrystal's. Wherever its k-points in the plane aren't the bicrystal's, the work counts from a further single point of the bicrystal on them. The values in PBEsol and RPBE are single points on r²SCAN's structures, scaled evenly to each method's own bulk volume. The bicrystal's mesh has 54 k-points, a Gaussian smearing of 0.15 eV is extrapolated to none, and the smooth cutoff's middle is 510 eV in r²SCAN, 480 eV in PBEsol and 480 eV in RPBE. The search for lower electronic states was on for these energies.", "search": "Potentials only proposed the structures. 596 trials, many with annealing, varied the grains' slide and the boundary's number of atoms, in one coincidence cell alone, at the crystal's own composition. Most ran on the learned potential NEP89, and the learned potential PET-MAD ranked the best. The first two searches, which were independent, ended on the same energy. r²SCAN relaxed 3 candidates, and this is the lowest that ended soundly, or the simplest within 0.003 J/m² plus 0.7% of it. The cut is the weakest that the potential found in 845 trials, in the boundary's own repeat and a larger one. It tried flat and wavy cuts, and others from annealing which side each atom goes to, on a fitted count of broken bonds.", "lab_check": "Our energies of conducting compounds' boundaries have no lab check, as we found no usable measurement.", "our_tests": "These are of samples from all our crystals. Of 62 boundaries searched again, about three times as long and from other seeds, 4 fell by 3 to 5% in energy and no other by over 1%. In 30, grains 1.7 times as thick changed the energy by 1.3% on average (at most 6.5%), and the excess volume by 0.03 Å (10% of its mean). Relaxing 13 again, with no symmetry and the program's own tolerances and test for saddles, left 12 within 0.5%, while one grain of the other transformed. On six, VASP's r²SCAN was within 3% of our DFT code's in the work of separation, and in the energy within 4%, or 0.003 J/m² for a twin of 0.02.", "doubts": ["Its work of separation is an upper bound, as a larger repeat or a further search may find a weaker cut."], "geometry": {"relation": "The upper grain is the lower one turned by 180° about the boundary's normal.", "disorientation_deg": 27.5, "lower_grain's_directions": {"x": "[11-2]", "y": "[7 13 10]"}, "r²SCAN_lattice_constants_A": [4.232, 4.232, 4.232], "in_series": ["symmetric tilt about [11-2], at 27.5° (the tilt angle, which is 0° on (1-10))"]}, "boundary_energy_J_m2": {"r²SCAN": 2.409, "PBEsol": 2.529, "RPBE": 2.038}, "work_of_separation_J_m2": {"r²SCAN": 2.51, "PBEsol": 2.6, "RPBE": 1.71}, "agreement": "The methods agree on the sign of the boundary's energy, and span 20% of r²SCAN's value. The methods agree on the sign of the work of separation, and span 35% of r²SCAN's value.", "r²SCAN_plain_faces": {"about": "r²SCAN relaxed the perfect crystal's slab, 14 Å thick or more and in its smallest repeat, at the flat cut on this plane that the potential found weakest. Where the grains' planes differ, it's the mean of their two slabs. They weren't rebuilt, and here lie well above the faces that the boundary's own cut leaves. The work to those faces is the work of that cleaving less the boundary's energy.", "work_of_cleaving_the_perfect_crystal_J_m2": 5.48, "work_of_separation_to_those_faces_J_m2": 3.07}, "r²SCAN_form": {"about": "A bond joins unlike atoms within 2.64 Å, so any between like atoms go uncounted. An atom is disturbed if its nearest shells, of twelve or more atoms, lie, as a root mean square, over a tenth of the shortest bond from their places in either grain. A hole's radius is the distance from its middle to the nearest nucleus. Counts are for one boundary.", "excess_volume_A3_per_A2": 0.52, "repeat_in_coincidence_cells": 1, "repeat's_area_A2": 65.2, "the_boundary's_plane_is": "a glide plane", "disturbed_atoms_per_nm2": 55.2, "net_bonds_missing_per_nm2": 15.3, "bonds_cut_in_separation_per_nm2": 24.5, "shortest_distances_A": {"bicrystal": {"N–N": 2.64, "N–Ti": 1.91, "Ti–Ti": 2.74}, "bulk": {"N–N": 2.99, "N–Ti": 2.12, "Ti–Ti": 2.99}}, "roomiest_hole's_radius_A": {"bicrystal": 2.12, "bulk": 1.83}}, "r²SCAN_sites": {"about": "The 12 most disturbed of the boundary's unlike sites, and then the bulk's.", "columns": ["element", "height_over_the_boundary_A", "in_each_repeat", "bonds", "shortest_bond_A", "mean_bond_A", "voronoi_volume_A3", "bader_charge_e"], "rows": [["Ti", 0.69, 2, 4, 1.95, 2.01, 11.5, 1.43], ["N", 0.65, 2, 4, 1.91, 1.97, 10.9, -1.53], ["Ti", 1.61, 2, 5, 1.91, 2.06, 10.8, 1.9], ["N", 1.65, 2, 5, 1.95, 2.07, 10.9, -1.77], ["Ti", 0.7, 2, 6, 1.92, 2.09, 9.1, 1.91], ["N", 0.73, 2, 6, 2.02, 2.1, 9.3, -1.84], ["Ti", 1.25, 2, 5, 2.04, 2.18, 12.3, 1.71], ["N", 1.15, 2, 5, 2.09, 2.21, 12.8, -1.73], ["N", 0.83, 2, 6, 2.05, 2.22, 11.1, -1.8], ["Ti", 0.86, 2, 6, 2.09, 2.19, 10.7, 1.84], ["Ti", 2.02, 2, 5, 2.02, 2.1, 10.7, 1.43], ["N", 1.97, 2, 5, 2.0, 2.06, 10.3, -1.67], ["Ti", "bulk", null, 6, 2.12, 2.12, 9.5, 1.83], ["N", "bulk", null, 6, 2.12, 2.12, 9.5, -1.83]]}, "r²SCAN_other_forms": [{"repeat_in_coincidence_cells": 1, "boundary_energy_J_m2": 2.49, "excess_volume_A3_per_A2": 0.55}, {"repeat_in_coincidence_cells": 1, "boundary_energy_J_m2": 2.546, "excess_volume_A3_per_A2": 0.55}], "r²SCAN_structure": {"about": "The relaxed bicrystal, in Cartesian Å. One boundary lies at z = 12.44, and the other at about 0.", "cell": [[5.183, 0.0, 0.0], [-1.728, 12.578, 0.0], [0.0, 0.0, 24.885]], "atoms": ["N 2.94 7.73 0.65", "Ti 3.75 1.38 0.69", "Ti 1.18 8.82 0.70", "N 2.10 2.55 0.73", "N -0.47 10.09 0.83", "Ti 0.32 3.71 0.86", "N 3.82 4.92 1.15", "Ti 3.02 11.19 1.25", "Ti 2.24 6.25 1.61", "N 1.30 12.41 1.65", "N 0.48 7.38 1.97", "Ti 1.32 1.03 2.02", "Ti 3.92 8.51 2.18", "N 4.73 2.28 2.19", "Ti 2.96 3.47 2.40", "N 2.17 9.76 2.43", "N 1.26 4.63 2.63", "Ti 0.45 10.95 2.68", "Ti -0.38 5.83 2.91", "N -1.31 12.06 3.00", "N 3.03 6.98 3.30", "Ti 3.91 0.71 3.37", "Ti 1.32 8.24 3.64", "N 2.15 1.91 3.65", "Ti 0.39 3.12 3.86", "N -0.42 9.38 3.91", "N 3.88 4.29 4.16", "Ti 3.04 10.56 4.17", "Ti 2.15 5.44 4.46", "N 1.30 11.73 4.48", "N 0.44 6.64 4.75", "Ti 1.28 0.34 4.77", "Ti 3.88 7.80 5.06", "N 4.75 1.55 5.08", "Ti 3.01 2.73 5.35", "N 2.18 9.02 5.38", "N 1.29 3.93 5.63", "Ti 0.43 10.18 5.65", "Ti -0.44 5.11 5.92", "N -1.29 11.39 5.94", "N 3.02 6.29 6.22", "Ti 3.89 0.00 6.22", "N 2.15 1.19 6.51", "Ti 1.30 7.47 6.52", "Ti 0.43 2.40 6.80", "N -0.42 8.65 6.81", "N 3.87 3.55 7.07", "Ti 3.04 9.85 7.09", "N 1.29 11.02 7.36", "Ti 2.17 4.78 7.39", "Ti -0.42 12.24 7.67", "N 0.43 5.94 7.69", "N 4.75 0.84 7.96", "Ti 3.89 7.14 7.98", "Ti 3.01 2.01 8.27", "N 2.17 8.29 8.29", "N 1.29 3.20 8.53", "Ti 0.48 9.46 8.58", "N -1.28 10.66 8.80", "Ti -0.45 4.34 8.80", "Ti 2.13 11.87 9.07", "N 3.02 5.60 9.14", "N 2.18 0.52 9.45", "Ti 1.25 6.75 9.54", "Ti 0.41 1.63 9.76", "N -0.40 7.95 9.81", "N 3.88 2.82 10.02", "Ti 3.09 9.10 10.04", "N 1.32 10.30 10.26", "Ti 2.12 4.06 10.27", "Ti -0.46 11.54 10.42", "N 0.39 5.20 10.47", "N 4.75 0.17 10.80", "Ti 3.80 6.33 10.83", "Ti 3.02 1.39 11.19", "N 2.22 7.66 11.29", "Ti 0.55 8.87 11.58", "N 1.34 2.49 11.61", "N -1.23 10.03 11.71", "Ti -0.32 3.76 11.74", "Ti 2.30 11.20 11.75", "N 3.11 4.85 11.80", "N 0.51 4.85 13.09", "Ti -0.29 11.20 13.14", "Ti 2.27 3.76 13.15", "N 1.36 10.03 13.17", "N 3.93 2.49 13.27", "Ti 3.14 8.87 13.31", "N -0.37 7.66 13.59", "Ti 0.43 1.39 13.70", "Ti 1.21 6.33 14.05", "N 2.15 0.17 14.09", "N 2.98 5.20 14.41", "Ti 2.13 11.54 14.46", "Ti -0.47 4.06 14.62", "N -1.27 10.30 14.63", "Ti 0.50 9.10 14.84", "N 1.29 2.82 14.87", "N 2.19 7.95 15.08", "Ti 3.01 1.63 15.13", "Ti 3.84 6.75 15.35", "N 4.77 0.52 15.44", "N 0.43 5.60 15.74", "Ti -0.46 11.87 15.82", "Ti 2.14 4.34 16.09", "N 1.31 10.66 16.09", "Ti 3.07 9.46 16.30", "N 3.88 3.20 16.35", "N -0.42 8.29 16.60", "Ti 0.42 2.01 16.61", "Ti 1.30 7.14 16.91", "N 2.16 0.84 16.93", "N 3.02 5.94 17.19", "Ti 2.17 12.24 17.22", "Ti -0.42 4.78 17.50", "N -1.30 11.02 17.52", "Ti 0.45 9.85 17.80", "N 1.27 3.55 17.82", "N 2.17 8.65 18.08", "Ti 3.02 2.40 18.09", "Ti 3.90 7.47 18.37", "N 4.75 1.19 18.38", "N 0.43 6.29 18.66", "Ti 1.30 0.00 18.66", "N 1.30 11.39 18.95", "Ti 2.15 5.11 18.96", "Ti 3.03 10.18 19.24", "N 3.88 3.93 19.25", "N -0.41 9.02 19.51", "Ti 0.41 2.73 19.53", "N 2.16 1.55 19.80", "Ti 1.28 7.80 19.83", "Ti 3.87 0.34 20.11", "N 3.03 6.64 20.14", "N -1.29 11.73 20.40", "Ti -0.44 5.44 20.42", "Ti 0.45 10.56 20.72", "N 1.28 4.29 20.73", "N 2.17 9.38 20.98", "Ti 2.98 3.12 21.02", "N 4.74 1.91 21.24", "Ti 3.91 8.24 21.24", "Ti 1.32 0.71 21.51", "N 0.44 6.98 21.58", "N 1.28 12.06 21.89", "Ti 2.21 5.83 21.98", "Ti 3.04 10.95 22.20", "N 3.85 4.63 22.25", "N -0.43 9.76 22.46", "Ti 0.36 3.47 22.48", "N 2.14 2.28 22.70", "Ti 1.33 8.51 22.71", "Ti 3.92 1.03 22.87", "N 3.07 7.38 22.91", "N -1.29 12.41 23.24", "Ti -0.35 6.25 23.27", "Ti 0.43 11.19 23.63", "N 1.23 4.92 23.74", "Ti 2.91 3.71 24.02", "N 2.12 10.09 24.05", "N 4.69 2.55 24.16", "Ti 3.78 8.82 24.18", "Ti 1.15 1.38 24.19", "N 0.35 7.73 24.24"]}, "notes_on_the_results": {"doubts": ["In r²SCAN, PBEsol and RPBE the cleaved cell is spin-polarised."]}, "run_times": ["search for the boundary's low forms, on the learned potential NEP89 (in LAMMPS) and the learned potential PET-MAD, 2 runs: 585 to 670 s each on 16 vCPUs (AMD EPYC).", "r²SCAN relaxation of the bulk, in our DFT code (2 atoms): 16 s on 16 vCPUs (AMD EPYC).", "r²SCAN relaxation of one form of the boundary, with single points of it and of the perfect crystal, in our DFT code, 3 runs (164 atoms): 462 to 920 s each on 32 vCPUs (AMD EPYC, AMD EPYC 9755).", "r²SCAN single points of the bicrystal and the perfect crystal, in our DFT code, 3 runs (164 atoms): 1,187 to 2,502 s each on 32 vCPUs (AMD EPYC 9755, Intel Xeon).", "search for the weakest cut, on the learned potential PET-MAD, 2 runs (164 to 328 atoms): 124 to 193 s each on 16 vCPUs (AMD EPYC, Intel Xeon).", "r²SCAN relaxation and single point of the cleaved cell, in our DFT code, 2 runs (98 to 164 atoms): 2,569 to 8,810 s each on 32 vCPUs (AMD EPYC 9755).", "search for the weakest cut, by annealing on broken bonds and then on the learned potential PET-MAD, 2 runs (164 to 328 atoms): 174 to 554 s each on 16 vCPUs (AMD EPYC, Intel Xeon).", "r²SCAN relaxation and single point of the cleaved cell, in our DFT code (328 atoms): 729 s on one H100.", "r²SCAN single point of the bicrystal, on the k-points of its wider cleaved cell, in our DFT code (164 atoms): 35 s on one H100.", "PBEsol relaxation of the bulk, in our DFT code (2 atoms): 14 s on 16 vCPUs (AMD EPYC).", "PBEsol single points of the bicrystal and the perfect crystal, in our DFT code (164 atoms): 656 s on 32 vCPUs (AMD EPYC 9755).", "PBEsol single point of the cleaved cell, in our DFT code (328 atoms): 233 s on one H100.", "PBEsol single point of the bicrystal, on the k-points of its wider cleaved cell, in our DFT code (164 atoms): 23 s on one H100.", "RPBE relaxation of the bulk, in our DFT code (2 atoms): 17 s on 16 vCPUs (AMD EPYC).", "RPBE single points of the bicrystal and the perfect crystal, in our DFT code (164 atoms): 773 s on 32 vCPUs (AMD EPYC 9755).", "RPBE single point of the cleaved cell, in our DFT code (328 atoms): 163 s on one H100.", "RPBE single point of the bicrystal, on the k-points of its wider cleaved cell, in our DFT code (164 atoms): 22 s on one H100.", "search for the perfect crystal's weakest flat cut, on the learned potential PET-MAD (98 atoms): 59 s on 8 vCPUs (AMD EPYC)."]}